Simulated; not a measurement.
{"formula": "BaVOF5", "space_group": "Pbcm", "property": "elastic stiffness", "method": {"name": "r²SCAN, from the stresses under strains of about 1% with the atoms relaxed, at 0 K", "program": "dft", "known_error": "In our tests of r²SCAN on semiconductors and insulators without moments, the bulk modulus was typically 6% from the measured one (167 crystals), and the shear modulus 4%, mostly too high (57)."}, "notes": ["The constants are the independent ones, in Voigt's notation, with x along a and y in the plane of a and b.", "The first three moduli are a polycrystal's, as Hill's means of Reuss's and Voigt's bounds, and they give the sound speeds and the Debye temperature. The hydrostatic bulk modulus is a single crystal's, in the limit of zero pressure. The minimum conductivity is Cahill's estimate of what vibrations alone would carry in the same solid fully disordered, at high temperature, and isn't the crystal's.", "An elastically stable crystal can still have unstable vibrations.", "The remaining notes are on the crystal's structure and ground state.", "In our tests on thirteen oxides of pentavalent V, the gap in r²SCAN was from 13% narrower than the measured one to 30% wider, and more often wider."], "caution": "Some of these results are doubtful; see the notes after them.", "structure": {"cell": {"a": 4.912, "b": 9.935, "c": 9.81}, "sites": [["Ba", "4c", -0.0149, 0.25, 0], ["V", "4d", 0.4073, 0.5506, 0.25], ["O", "4d", 0.3494, 0.9476, 0.25], ["F", "4d", 0.0769, 0.6843, 0.25], ["F", "8e", 0.1979, 0.0268, 0.6157], ["F", "8e", 0.4728, 0.1683, 0.1179]], "relaxed_in": "r²SCAN", "starting_structure": "a guess, made by putting other elements into another crystal's structure, and relaxing or resizing it with learned potentials"}, "values": {"bulk_modulus_GPa": 33.0, "shear_modulus_GPa": 9.8, "young_modulus_GPa": 26.7, "poisson_ratio": 0.37, "elastically_stable": true, "elastic_constants_GPa": {"C11": 52.4, "C12": 15.5, "C13": 18.5, "C22": 51.8, "C23": 28.1, "C33": 77.4, "C44": 16.4, "C55": 2.7, "C66": 4.9}, "density_g_per_cm3": 4.15, "hydrostatic_bulk_modulus_GPa": 32.1, "bulk_modulus_bounds_GPa": [32.1, 34.0], "shear_modulus_bounds_GPa": [6.8, 12.8], "universal_anisotropy_index": 4.5, "bulk_over_shear_modulus": 3.38, "young_moduli_along_x_y_z_GPa": [46.1, 40.0, 60.0], "linear_compressibilities_along_x_y_z_per_TPa": [13.6, 12.4, 5.16], "longitudinal_sound_speed_km_per_s": 3.33, "transverse_sound_speed_km_per_s": 1.53, "mean_sound_speed_km_per_s": 1.73, "debye_temperature_K": 209, "minimum_lattice_thermal_conductivity_W_per_m_K": 0.59}, "ground_state": {"method": "r²SCAN", "program": "dft", "energy_above_hull_meV_per_atom": 0, "magnetic_order": "none"}, "notes_on_the_results": {"notes": ["The crystal is so anisotropic that its polycrystal's shear modulus, and what follows from that, is only a rough guide."]}, "run_times": {"this_property": ["r²SCAN relaxation in a fixed cell for the elastic constants, 7 runs (32 atoms, 54 k-points): from 22 s (4 steps) to 42 s (7 steps) on 16 vCPUs (AMD EPYC), summing to 4.1 min."]}}